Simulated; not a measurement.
{"series": "Thermal ALD from Co(acac)2 and SiHCl3 and then H2", "what_changes": "the film or its face", "about": "These values are gathered from the members' own records, and the series may have further members that aren't given here. A pair of members is compared in the methods that have both. The methods disagree on it if two put it in opposite orders, each by more than any stated margin, and it's otherwise too close to tell if one is within that margin. Signs are counted likewise. A percentage is null where the mean size is within the margin. Agreement between methods doesn't show that they're right.", "quantities": [{"quantity": "the lowest temperature at which the precursor by itself goes on depositing its metal, or a carbide, nitride, oxide or phosphide of it, in K", "methods_and_checks": ["Our own mean-field simulations of thermal ALD on one face of the film, every 25 °C from 50 to 650 °C, with rate constants from plane-wave DFT: rev-vdW-DF2's structures and vibrations, and each functional's single points. Doses are 10 Pa of the precursor for 2 s and 100 Pa of each co-reactant for 10 s. optB88-vdW is close kin to rev-vdW-DF2, and RPBE has no dispersion, which can give a molecule a false barrier to landing. The model has only the film's own surface and buries free carbon only where a quantity says so, so it can miss the decomposition that ends a real window. It assumes that by-products never return, so that an uphill cycle can run, that a dose of Si or B limits itself, and that just one layer of a compound film can react in a cycle, and mixes freely. It also assumes that H and a co-reactant's own species don't crowd the precursor's, though in DFT's layers they do. Many windows rest on that, so a note gives rev-vdW-DF2's value with shared crowding where it differs. Each cycle has its own list of steps, whose choice can change a carbon-bearing precursor's growth hundreds of times, and decide whether there is any. A full layer can jam, since a step's products need their whole size in it, which can give a false lack of growth. Growth can be very sensitive to those sizes: making one residue 7% smaller cut one cycle's a hundredfold, and giving fragments that differ only in H their own sizes, in place of one, moved some onsets by over 200 K, in several functionals alike. Growth counts as the film's where it's near its composition, the precursor doesn't go on depositing with its residues, and no one foreign solid stays favoured, with over one atom a nm² of its foreign elements on the face, through all the doses (in unlimited growth, the precursor's) of the last cycle, or of most of the last ones where they swing. One usually is after some dose, so a real film may be impure. Growth doesn't count as self-limited where a longer dose of the precursor, or of a co-reactant with Al or Zn, was found to raise the deposit steeply, to several layers. All four functionals put every checked deposition from a halide, a carbonyl or RuO4 too far uphill, by about half of its enthalpy's mean size, so a lack of growth, or etching, may be false even where they agree. This model missed our pass mark against published processes (70% of each outcome right, and temperatures within 50 K, better than guessing their median and 75% in order). So did an earlier version, whose cases guided its changes. It ran at its own doses, on flat faces, and is fitted to no case, but wasn't built blind to any. Growth counted, self-limited or not, at any temperature that the paper tried, unless one foreign solid stayed favoured. The figures are rev-vdW-DF2's. Its new cases are too few for a pass. Of 6 processes that grew the metal, it grew it in 3, but all of those are just old cases with one more dose. In 6 that grew an oxide or a nitride, it grew no metal, but nothing else either. For 7 precursors, its temperatures of decomposition were a mean 219 K from the published ones (42% of the absolute temperature; +162 K with its sign), or 120 K (23%; +40 K) if their carbon can become graphite, against 85 K for guessing their median. Many of the published ones are only upper bounds, and one is disputed. On the old cases, which are no test of the changes, it grew the metal in 19 of the 24 that did (RPBE in 4, and rev-vdW-DF2 in 2 if every adsorbate crowds every other), and wrongly in 3 of the 11 that didn't. It was off by 78 K (16%; +58 K) in 18 lowest reported temperatures of growth, against 47 K for guessing, and by 267 K (50%; +255 K) in 8 of decomposition, or 126 K (24%; +37 K) with graphite, against 86 K. Temperatures outside 50 to 650 °C count as those ends, and without graphite 9 of the 15 precursors didn't decompose below 650 °C. Most of the processes that grew the metal burn the ligands of Ru, Rh or Ir, and none confirms the model's growth from a chloride, or of a silicide or an aluminide. The model also missed our pass mark on published processes for Co, Cu, Ni, Pt, W and four nitrides, with no silicide or aluminide among them. They were listed beforehand, but the model was then changed after runs on closely related cycles, and a few weren't calculated. In rev-vdW-DF2 it grew the metal in 13 of 15 that did (7 if every adsorbate crowds every other, and 4 in RPBE), though two of those were only a Cu precursor's own decomposition. The count stayed at 13 until more of nitrogen's steps were added, which made it 14, but that came after these results had been seen, so the gain is no test. It grew the metal in just 2 of 12 more that had been set aside as poorer tests. It grew a conducting nitride in 2 of 10 that did, and only from 450 °C. Of 28 that gave an oxide, another nitride or nothing, it wrongly grew the conductor in 11 (4 with that crowding), and nothing in 14. With O₂ or O₃ as the only co-reactant, all 12 processes of Co, Cu, Ni and W really gave oxides, but it gave the metal in 7. It was off by a mean 122 K (23% of the absolute temperature; +89 K with its sign) in 11 lowest reported temperatures of growth, most of all on the nitrides, against 79 K for guessing their median. In 11 temperatures of decomposition, many only bounds and none on Cu or Ni, it was off by 264 K (51%; +264 K), or 135 K (26%; +84 K) with graphite, against 66 K. Those figures count as 650 °C the 2 that didn't grow below that, and the 7 that didn't decompose (1 with graphite)."], "members": [{"member": "CoSi(100)", "note": "No temperature can be given in r²SCAN+rVV10, optB88-vdW and RPBE. With shared crowding, 648 K. Any metal from the precursor by itself grows at this compound face's rates, though it would soon cover the face, so such growth may be false. The precursor's carbon has no sink in the model's main runs, so any that stays shuts the face, and limits the growth by assumption. A lack of deposition by the precursor alone, or a window's upper end, is therefore no sign that it's stable. In the other limit, if its carbon can also become graphite with no barrier, which may be too easy, the precursor alone still stops up to 650 °C in rev-vdW-DF2. Other residues, or fragments that don't reach bare C, can still shut the face, so that is no sign of stability either. Each functional takes free Co(acac)2 at its own lowest spin, with 1 unpaired electron in rev-vdW-DF2, but 3 in r²SCAN+rVV10. On the face they all began from rev-vdW-DF2's spin, so one that favours another may bind it too weakly, by up to several tenths of an eV.", "rev-vdW-DF2": 773.0}, {"member": "CoSi₂(110)", "note": "No temperature can be given in rev-vdW-DF2, r²SCAN+rVV10, optB88-vdW and RPBE. The precursor's carbon has no sink in the model's main runs, so any that stays shuts the face, and limits the growth by assumption. A lack of deposition by the precursor alone, or a window's upper end, is therefore no sign that it's stable. In the other limit, if its carbon can also become graphite with no barrier, which may be too easy, the precursor alone still stops up to 650 °C in rev-vdW-DF2. Other residues, or fragments that don't reach bare C, can still shut the face, so that is no sign of stability either. Each functional takes free Co(acac)2 at its own lowest spin, with 1 unpaired electron in rev-vdW-DF2, but 3 in r²SCAN+rVV10. On the face they all began from rev-vdW-DF2's spin, so one that favours another may bind it too weakly, by up to several tenths of an eV. Near or below the simulated amounts of O*, DFT's layers rebuild the face or react, so their saturation is unsure, and a real face may go on reacting."}, {"member": "CoSi₂(111)", "note": "No temperature can be given in RPBE. With shared crowding, 773 K. Any metal from the precursor by itself grows at this compound face's rates, though it would soon cover the face, so such growth may be false. The precursor's carbon has no sink in the model's main runs, so any that stays shuts the face, and limits the growth by assumption. A lack of deposition by the precursor alone, or a window's upper end, is therefore no sign that it's stable. In the other limit, if its carbon can also become graphite with no barrier, which may be too easy, the precursor alone still stops up to 650 °C in rev-vdW-DF2. Other residues, or fragments that don't reach bare C, can still shut the face, so that is no sign of stability either. Each functional takes free Co(acac)2 at its own lowest spin, with 1 unpaired electron in rev-vdW-DF2, but 3 in r²SCAN+rVV10. On the face they all began from rev-vdW-DF2's spin, so one that favours another may bind it too weakly, by up to several tenths of an eV. Near or below the simulated amounts of O*, DFT's layers rebuild the face or react, so their saturation is unsure, and a real face may go on reacting.", "rev-vdW-DF2": 748.0, "r²SCAN+rVV10": 823.0, "optB88-vdW": 798.0}]}, {"quantity": "the lowest temperature at which one dose of the precursor by itself leaves a C atom a nm² in broken ligands, in K", "methods_and_checks": ["Our own mean-field simulations of thermal ALD on one face of the film, every 25 °C from 50 to 650 °C, with rate constants from plane-wave DFT: rev-vdW-DF2's structures and vibrations, and each functional's single points. Doses are 10 Pa of the precursor for 2 s and 100 Pa of each co-reactant for 10 s. optB88-vdW is close kin to rev-vdW-DF2, and RPBE has no dispersion, which can give a molecule a false barrier to landing. The model has only the film's own surface and buries free carbon only where a quantity says so, so it can miss the decomposition that ends a real window. It assumes that by-products never return, so that an uphill cycle can run, that a dose of Si or B limits itself, and that just one layer of a compound film can react in a cycle, and mixes freely. It also assumes that H and a co-reactant's own species don't crowd the precursor's, though in DFT's layers they do. Many windows rest on that, so a note gives rev-vdW-DF2's value with shared crowding where it differs. Each cycle has its own list of steps, whose choice can change a carbon-bearing precursor's growth hundreds of times, and decide whether there is any. A full layer can jam, since a step's products need their whole size in it, which can give a false lack of growth. Growth can be very sensitive to those sizes: making one residue 7% smaller cut one cycle's a hundredfold, and giving fragments that differ only in H their own sizes, in place of one, moved some onsets by over 200 K, in several functionals alike. Growth counts as the film's where it's near its composition, the precursor doesn't go on depositing with its residues, and no one foreign solid stays favoured, with over one atom a nm² of its foreign elements on the face, through all the doses (in unlimited growth, the precursor's) of the last cycle, or of most of the last ones where they swing. One usually is after some dose, so a real film may be impure. Growth doesn't count as self-limited where a longer dose of the precursor, or of a co-reactant with Al or Zn, was found to raise the deposit steeply, to several layers. All four functionals put every checked deposition from a halide, a carbonyl or RuO4 too far uphill, by about half of its enthalpy's mean size, so a lack of growth, or etching, may be false even where they agree. This model missed our pass mark against published processes (70% of each outcome right, and temperatures within 50 K, better than guessing their median and 75% in order). So did an earlier version, whose cases guided its changes. It ran at its own doses, on flat faces, and is fitted to no case, but wasn't built blind to any. Growth counted, self-limited or not, at any temperature that the paper tried, unless one foreign solid stayed favoured. The figures are rev-vdW-DF2's. Its new cases are too few for a pass. Of 6 processes that grew the metal, it grew it in 3, but all of those are just old cases with one more dose. In 6 that grew an oxide or a nitride, it grew no metal, but nothing else either. For 7 precursors, its temperatures of decomposition were a mean 219 K from the published ones (42% of the absolute temperature; +162 K with its sign), or 120 K (23%; +40 K) if their carbon can become graphite, against 85 K for guessing their median. Many of the published ones are only upper bounds, and one is disputed. On the old cases, which are no test of the changes, it grew the metal in 19 of the 24 that did (RPBE in 4, and rev-vdW-DF2 in 2 if every adsorbate crowds every other), and wrongly in 3 of the 11 that didn't. It was off by 78 K (16%; +58 K) in 18 lowest reported temperatures of growth, against 47 K for guessing, and by 267 K (50%; +255 K) in 8 of decomposition, or 126 K (24%; +37 K) with graphite, against 86 K. Temperatures outside 50 to 650 °C count as those ends, and without graphite 9 of the 15 precursors didn't decompose below 650 °C. Most of the processes that grew the metal burn the ligands of Ru, Rh or Ir, and none confirms the model's growth from a chloride, or of a silicide or an aluminide. The model also missed our pass mark on published processes for Co, Cu, Ni, Pt, W and four nitrides, with no silicide or aluminide among them. They were listed beforehand, but the model was then changed after runs on closely related cycles, and a few weren't calculated. In rev-vdW-DF2 it grew the metal in 13 of 15 that did (7 if every adsorbate crowds every other, and 4 in RPBE), though two of those were only a Cu precursor's own decomposition. The count stayed at 13 until more of nitrogen's steps were added, which made it 14, but that came after these results had been seen, so the gain is no test. It grew the metal in just 2 of 12 more that had been set aside as poorer tests. It grew a conducting nitride in 2 of 10 that did, and only from 450 °C. Of 28 that gave an oxide, another nitride or nothing, it wrongly grew the conductor in 11 (4 with that crowding), and nothing in 14. With O₂ or O₃ as the only co-reactant, all 12 processes of Co, Cu, Ni and W really gave oxides, but it gave the metal in 7. It was off by a mean 122 K (23% of the absolute temperature; +89 K with its sign) in 11 lowest reported temperatures of growth, most of all on the nitrides, against 79 K for guessing their median. In 11 temperatures of decomposition, many only bounds and none on Cu or Ni, it was off by 264 K (51%; +264 K), or 135 K (26%; +84 K) with graphite, against 66 K. Those figures count as 650 °C the 2 that didn't grow below that, and the 7 that didn't decompose (1 with graphite)."], "members": [{"member": "CoSi(100)", "note": "None up to 923 K in RPBE. Perhaps lower in rev-vdW-DF2, r²SCAN+rVV10 and optB88-vdW. Any metal from the precursor by itself grows at this compound face's rates, though it would soon cover the face, so such growth may be false. The precursor's carbon has no sink in the model's main runs, so any that stays shuts the face, and limits the growth by assumption. A lack of deposition by the precursor alone, or a window's upper end, is therefore no sign that it's stable. In the other limit, if its carbon can also become graphite with no barrier, which may be too easy, the precursor alone still stops up to 650 °C in rev-vdW-DF2. Other residues, or fragments that don't reach bare C, can still shut the face, so that is no sign of stability either. Each functional takes free Co(acac)2 at its own lowest spin, with 1 unpaired electron in rev-vdW-DF2, but 3 in r²SCAN+rVV10. On the face they all began from rev-vdW-DF2's spin, so one that favours another may bind it too weakly, by up to several tenths of an eV.", "rev-vdW-DF2": 323.0, "r²SCAN+rVV10": 323.0, "optB88-vdW": 323.0}, {"member": "CoSi₂(110)", "note": "None up to 923 K in RPBE. Perhaps lower in rev-vdW-DF2, r²SCAN+rVV10 and optB88-vdW. The precursor's carbon has no sink in the model's main runs, so any that stays shuts the face, and limits the growth by assumption. A lack of deposition by the precursor alone, or a window's upper end, is therefore no sign that it's stable. In the other limit, if its carbon can also become graphite with no barrier, which may be too easy, the precursor alone still stops up to 650 °C in rev-vdW-DF2. Other residues, or fragments that don't reach bare C, can still shut the face, so that is no sign of stability either. Each functional takes free Co(acac)2 at its own lowest spin, with 1 unpaired electron in rev-vdW-DF2, but 3 in r²SCAN+rVV10. On the face they all began from rev-vdW-DF2's spin, so one that favours another may bind it too weakly, by up to several tenths of an eV. Near or below the simulated amounts of O*, DFT's layers rebuild the face or react, so their saturation is unsure, and a real face may go on reacting.", "rev-vdW-DF2": 323.0, "r²SCAN+rVV10": 323.0, "optB88-vdW": 323.0}, {"member": "CoSi₂(111)", "note": "None up to 923 K in RPBE. Perhaps lower in rev-vdW-DF2, r²SCAN+rVV10 and optB88-vdW. Any metal from the precursor by itself grows at this compound face's rates, though it would soon cover the face, so such growth may be false. The precursor's carbon has no sink in the model's main runs, so any that stays shuts the face, and limits the growth by assumption. A lack of deposition by the precursor alone, or a window's upper end, is therefore no sign that it's stable. In the other limit, if its carbon can also become graphite with no barrier, which may be too easy, the precursor alone still stops up to 650 °C in rev-vdW-DF2. Other residues, or fragments that don't reach bare C, can still shut the face, so that is no sign of stability either. Each functional takes free Co(acac)2 at its own lowest spin, with 1 unpaired electron in rev-vdW-DF2, but 3 in r²SCAN+rVV10. On the face they all began from rev-vdW-DF2's spin, so one that favours another may bind it too weakly, by up to several tenths of an eV. Near or below the simulated amounts of O*, DFT's layers rebuild the face or react, so their saturation is unsure, and a real face may go on reacting.", "rev-vdW-DF2": 323.0, "r²SCAN+rVV10": 323.0, "optB88-vdW": 323.0}], "agreement": {"margin": 25.0, "all methods": {"on_each_member's_sign": {"agree": 3, "disagree": 0}, "on_each_pair's_order": {"agree": 0, "disagree": 0, "too_close_to_tell": 3}}, "r²SCAN+rVV10 against rev-vdW-DF2": {"on_each_member's_sign": {"agree": 3, "disagree": 0}, "on_each_pair's_order": {"agree": 0, "disagree": 0, "too_close_to_tell": 3}, "mean_difference": 0.0, "mean_absolute_difference_as_percent_of_the_mean_size": 0.0, "mean_absolute_difference_in_changes_between_members_as_percent_of_their_mean_size": null}, "optB88-vdW against rev-vdW-DF2": {"on_each_member's_sign": {"agree": 3, "disagree": 0}, "on_each_pair's_order": {"agree": 0, "disagree": 0, "too_close_to_tell": 3}, "mean_difference": 0.0, "mean_absolute_difference_as_percent_of_the_mean_size": 0.0, "mean_absolute_difference_in_changes_between_members_as_percent_of_their_mean_size": null}}}, {"quantity": "the width of the film's window of self-limited growth up to 400 °C, in K (25 for each temperature in it)", "methods_and_checks": ["Our own mean-field simulations of thermal ALD on one face of the film, every 25 °C from 50 to 650 °C, with rate constants from plane-wave DFT: rev-vdW-DF2's structures and vibrations, and each functional's single points. Doses are 10 Pa of the precursor for 2 s and 100 Pa of each co-reactant for 10 s. optB88-vdW is close kin to rev-vdW-DF2, and RPBE has no dispersion, which can give a molecule a false barrier to landing. The model has only the film's own surface and buries free carbon only where a quantity says so, so it can miss the decomposition that ends a real window. It assumes that by-products never return, so that an uphill cycle can run, that a dose of Si or B limits itself, and that just one layer of a compound film can react in a cycle, and mixes freely. It also assumes that H and a co-reactant's own species don't crowd the precursor's, though in DFT's layers they do. Many windows rest on that, so a note gives rev-vdW-DF2's value with shared crowding where it differs. Each cycle has its own list of steps, whose choice can change a carbon-bearing precursor's growth hundreds of times, and decide whether there is any. A full layer can jam, since a step's products need their whole size in it, which can give a false lack of growth. Growth can be very sensitive to those sizes: making one residue 7% smaller cut one cycle's a hundredfold, and giving fragments that differ only in H their own sizes, in place of one, moved some onsets by over 200 K, in several functionals alike. Growth counts as the film's where it's near its composition, the precursor doesn't go on depositing with its residues, and no one foreign solid stays favoured, with over one atom a nm² of its foreign elements on the face, through all the doses (in unlimited growth, the precursor's) of the last cycle, or of most of the last ones where they swing. One usually is after some dose, so a real film may be impure. Growth doesn't count as self-limited where a longer dose of the precursor, or of a co-reactant with Al or Zn, was found to raise the deposit steeply, to several layers. All four functionals put every checked deposition from a halide, a carbonyl or RuO4 too far uphill, by about half of its enthalpy's mean size, so a lack of growth, or etching, may be false even where they agree. This model missed our pass mark against published processes (70% of each outcome right, and temperatures within 50 K, better than guessing their median and 75% in order). So did an earlier version, whose cases guided its changes. It ran at its own doses, on flat faces, and is fitted to no case, but wasn't built blind to any. Growth counted, self-limited or not, at any temperature that the paper tried, unless one foreign solid stayed favoured. The figures are rev-vdW-DF2's. Its new cases are too few for a pass. Of 6 processes that grew the metal, it grew it in 3, but all of those are just old cases with one more dose. In 6 that grew an oxide or a nitride, it grew no metal, but nothing else either. For 7 precursors, its temperatures of decomposition were a mean 219 K from the published ones (42% of the absolute temperature; +162 K with its sign), or 120 K (23%; +40 K) if their carbon can become graphite, against 85 K for guessing their median. Many of the published ones are only upper bounds, and one is disputed. On the old cases, which are no test of the changes, it grew the metal in 19 of the 24 that did (RPBE in 4, and rev-vdW-DF2 in 2 if every adsorbate crowds every other), and wrongly in 3 of the 11 that didn't. It was off by 78 K (16%; +58 K) in 18 lowest reported temperatures of growth, against 47 K for guessing, and by 267 K (50%; +255 K) in 8 of decomposition, or 126 K (24%; +37 K) with graphite, against 86 K. Temperatures outside 50 to 650 °C count as those ends, and without graphite 9 of the 15 precursors didn't decompose below 650 °C. Most of the processes that grew the metal burn the ligands of Ru, Rh or Ir, and none confirms the model's growth from a chloride, or of a silicide or an aluminide. The model also missed our pass mark on published processes for Co, Cu, Ni, Pt, W and four nitrides, with no silicide or aluminide among them. They were listed beforehand, but the model was then changed after runs on closely related cycles, and a few weren't calculated. In rev-vdW-DF2 it grew the metal in 13 of 15 that did (7 if every adsorbate crowds every other, and 4 in RPBE), though two of those were only a Cu precursor's own decomposition. The count stayed at 13 until more of nitrogen's steps were added, which made it 14, but that came after these results had been seen, so the gain is no test. It grew the metal in just 2 of 12 more that had been set aside as poorer tests. It grew a conducting nitride in 2 of 10 that did, and only from 450 °C. Of 28 that gave an oxide, another nitride or nothing, it wrongly grew the conductor in 11 (4 with that crowding), and nothing in 14. With O₂ or O₃ as the only co-reactant, all 12 processes of Co, Cu, Ni and W really gave oxides, but it gave the metal in 7. It was off by a mean 122 K (23% of the absolute temperature; +89 K with its sign) in 11 lowest reported temperatures of growth, most of all on the nitrides, against 79 K for guessing their median. In 11 temperatures of decomposition, many only bounds and none on Cu or Ni, it was off by 264 K (51%; +264 K), or 135 K (26%; +84 K) with graphite, against 66 K. Those figures count as 650 °C the 2 that didn't grow below that, and the 7 that didn't decompose (1 with graphite)."], "members": [{"member": "CoSi(100)", "note": "With shared crowding, 50 K. At 375 °C rev-vdW-DF2 favours solid SiO2 after Co(acac)2, by 0.95 eV an atom; and C after SiHCl3, by 0.84 eV an atom. The model keeps such atoms on top, for another dose to remove, so a real film may be less pure, or that solid. Any metal from the precursor by itself grows at this compound face's rates, though it would soon cover the face, so such growth may be false. The precursor's carbon has no sink in the model's main runs, so any that stays shuts the face, and limits the growth by assumption. A lack of deposition by the precursor alone, or a window's upper end, is therefore no sign that it's stable. In the other limit, if its carbon can also become graphite with no barrier, which may be too easy, the precursor alone still stops up to 650 °C in rev-vdW-DF2. Other residues, or fragments that don't reach bare C, can still shut the face, so that is no sign of stability either. Each functional takes free Co(acac)2 at its own lowest spin, with 1 unpaired electron in rev-vdW-DF2, but 3 in r²SCAN+rVV10. On the face they all began from rev-vdW-DF2's spin, so one that favours another may bind it too weakly, by up to several tenths of an eV. Up to 400 °C the film is etched as CoCl2 in only some functionals (400 °C in optB88-vdW; 325 to 400 °C in RPBE), so that may be their error. At 325 °C that gas's vapour pressure is about 1e-1 Pa in rev-vdW-DF2, 1e-4 Pa in r²SCAN+rVV10, 1e-2 Pa in optB88-vdW and 1e9 Pa in RPBE.", "rev-vdW-DF2": 100.0, "r²SCAN+rVV10": 75.0, "optB88-vdW": 0.0, "RPBE": 0.0}, {"member": "CoSi₂(110)", "note": "The precursor's carbon has no sink in the model's main runs, so any that stays shuts the face, and limits the growth by assumption. A lack of deposition by the precursor alone, or a window's upper end, is therefore no sign that it's stable. In the other limit, if its carbon can also become graphite with no barrier, which may be too easy, the precursor alone still stops up to 650 °C in rev-vdW-DF2. Other residues, or fragments that don't reach bare C, can still shut the face, so that is no sign of stability either. Each functional takes free Co(acac)2 at its own lowest spin, with 1 unpaired electron in rev-vdW-DF2, but 3 in r²SCAN+rVV10. On the face they all began from rev-vdW-DF2's spin, so one that favours another may bind it too weakly, by up to several tenths of an eV. Up to 400 °C the film is etched as CoCl2 in only some functionals (375 to 400 °C in r²SCAN+rVV10; 375 to 400 °C in optB88-vdW; 400 °C in RPBE), so that may be their error. Near or below the simulated amounts of O*, DFT's layers rebuild the face or react, so their saturation is unsure, and a real face may go on reacting.", "rev-vdW-DF2": 0.0, "r²SCAN+rVV10": 0.0, "optB88-vdW": 0.0, "RPBE": 0.0}, {"member": "CoSi₂(111)", "note": "Any metal from the precursor by itself grows at this compound face's rates, though it would soon cover the face, so such growth may be false. The precursor's carbon has no sink in the model's main runs, so any that stays shuts the face, and limits the growth by assumption. A lack of deposition by the precursor alone, or a window's upper end, is therefore no sign that it's stable. In the other limit, if its carbon can also become graphite with no barrier, which may be too easy, the precursor alone still stops up to 650 °C in rev-vdW-DF2. Other residues, or fragments that don't reach bare C, can still shut the face, so that is no sign of stability either. Each functional takes free Co(acac)2 at its own lowest spin, with 1 unpaired electron in rev-vdW-DF2, but 3 in r²SCAN+rVV10. On the face they all began from rev-vdW-DF2's spin, so one that favours another may bind it too weakly, by up to several tenths of an eV. Near or below the simulated amounts of O*, DFT's layers rebuild the face or react, so their saturation is unsure, and a real face may go on reacting.", "rev-vdW-DF2": 0.0, "r²SCAN+rVV10": 0.0, "optB88-vdW": 0.0, "RPBE": 0.0}], "agreement": {"margin": 25.0, "all methods but RPBE": {"on_each_member's_sign": {"agree": 0, "disagree": 0, "too_close_to_tell": 3}, "on_each_pair's_order": {"agree": 0, "disagree": 0, "too_close_to_tell": 3}}, "all methods": {"on_each_member's_sign": {"agree": 0, "disagree": 0, "too_close_to_tell": 3}, "on_each_pair's_order": {"agree": 0, "disagree": 0, "too_close_to_tell": 3}}, "r²SCAN+rVV10 against rev-vdW-DF2": {"on_each_member's_sign": {"agree": 1, "disagree": 0, "too_close_to_tell": 2}, "on_each_pair's_order": {"agree": 2, "disagree": 0, "too_close_to_tell": 1}, "mean_difference": -8.33, "mean_absolute_difference_as_percent_of_the_mean_size": 25.0, "mean_absolute_difference_in_changes_between_members_as_percent_of_their_mean_size": 25.0}, "optB88-vdW against rev-vdW-DF2": {"on_each_member's_sign": {"agree": 0, "disagree": 0, "too_close_to_tell": 3}, "on_each_pair's_order": {"agree": 0, "disagree": 0, "too_close_to_tell": 3}, "mean_difference": -33.3, "mean_absolute_difference_as_percent_of_the_mean_size": 100.0, "mean_absolute_difference_in_changes_between_members_as_percent_of_their_mean_size": 100.0}, "RPBE against rev-vdW-DF2": {"on_each_member's_sign": {"agree": 0, "disagree": 0, "too_close_to_tell": 3}, "on_each_pair's_order": {"agree": 0, "disagree": 0, "too_close_to_tell": 3}, "mean_difference": -33.3, "mean_absolute_difference_as_percent_of_the_mean_size": 100.0, "mean_absolute_difference_in_changes_between_members_as_percent_of_their_mean_size": 100.0}}}]}